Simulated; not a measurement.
{"formula": "Ca3Lu4O9", "space_group": "R3", "property": "surface energy and band edges", "of": {"face": "(1 0 -1 1)", "terminations": ["O, with Lu at 0.51 Å, O at 1.02 Å and Lu at 1.13 Å beneath it as cut", "Ca, with O at 0.30 Å beneath it as cut"]}, "method": {"name": "r²SCAN on a slab", "program": "dft"}, "notes": ["The cut breaks 10.5 Ca–O (2.30 to 2.68 Å) and 10.5 Lu–O (2.15 to 2.42 Å) bonds per nm², for the two new faces together.", "The slab's two sides differ, so its energy and stress are their means, and any pair of numbers is in the order of the terminations.", "The slab is bare and stoichiometric. A learned potential (PET-OMat) chose its cut.", "The remaining notes are on the crystal's structure and ground state.", "The gap in r²SCAN is typically 20 to 30% too narrow, by our tests."], "caution": "Some of these results are doubtful; see the notes after them.", "structure": {"cell": {"a": 5.705, "c": 24.493}, "sites": [["Ca", "3a", 0, 0, 0], ["Ca", "3a", 0, 0, 0.1749], ["Ca", "3a", 0, 0, 0.5614], ["Lu", "3a", 0, 0, 0.3054], ["Lu", "3a", 0, 0, 0.4308], ["Lu", "3a", 0, 0, 0.7431], ["Lu", "3a", 0, 0, 0.8702], ["O", "9b", 0.0246, 0.7167, 0.3701], ["O", "9b", 0.0585, 0.3444, 0.4793], ["O", "9b", 0.0575, 0.7159, 0.919]], "relaxed_in": "r²SCAN", "starting_structure": "a guess, made by putting other elements into another crystal's structure, and relaxing or resizing it with learned potentials", "slab": {"atoms": 80, "thickness_A": 24.2, "surface_cell": {"a": 5.71, "b": 8.8, "gamma": 108.9}}}, "values": {"mean_surface_energy_J_per_m2": null, "ionisation_energy_eV": null, "electron_affinity_eV": null}, "ground_state": {"method": "r²SCAN", "program": "dft", "energy_above_hull_meV_per_atom": 96, "magnetic_order": "none"}, "notes_on_the_results": {"notes": ["As cut, the slab has an electric field inside, from a polar cut or from charge that passes between its sides, and it wasn't relaxed. Another termination of this face needn't have one. Such a field tilts a slab's levels, and makes its energy depend on its thickness. So its figures are unreliable, and none is given as a value."], "on_the_method": {"known_error": "None applies, since it gives no value."}}, "run_times": {"this_property": ["The learned potential PET-OMat, first guess at the structure, which DFT may not use (16 atoms): 6 s on 4 vCPUs (AMD EPYC).", "The learned potential PET-OMat, screening and relaxations of candidate slabs, 6 runs (at most 128 atoms): from 92 s (1 face) to 7.6 min (15 faces) on 16 vCPUs, summing to 22 min.", "r²SCAN single point, 26 runs: from 26 s (32 atoms, 36 k-points) to 15 min (80 atoms, 70 k-points, cell with vacuum) on 16 vCPUs, summing to 2.3 h.", "r²SCAN single point, 6 runs (16 atoms): from 31 s (48 k-points) to 62 s (72 k-points) on 4 vCPUs (Intel Xeon), summing to 4.3 min.", "r²SCAN single point (192 atoms, 20 k-points, cell with vacuum): 37 min on 32 vCPUs (Intel Xeon).", "r²SCAN single point with band energies, 2 runs (16 atoms, bands at 1 k-point): 12 s (32 k-points) and 16 s (25 k-points) on 4 vCPUs (Intel Xeon).", "HSE06 single point with band energies (16 atoms, 25 k-points, bands at 1 k-point): 28 s on 16 vCPUs (Intel Xeon).", "Together these used 62 vCPU-hours.", "These runs were for 10 cuts of its faces together."]}}